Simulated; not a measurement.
{"formula": "Y2O2(SeO4)", "space_group": "I4_1/acd", "property": "infrared spectrum", "method": {"name": "r²SCAN, from the harmonic vibrations at Γ and the Born charges", "program": "dft", "known_error": "In our tests of r²SCAN on 200 measured infrared and Raman lines of 41 crystals, half of the frequencies were within 1.6% and nine in ten within 7%, soft ones worst, but no intensity was compared with a measurement."}, "notes": ["By symmetry, the optical modes are 5A1g + 6B1g + 7B2g + 15Eg, seen in Raman spectra alone; 6A2u + 14Eu, seen in infrared spectra alone; and 6A1u + 6A2g + 5B1u + 6B2u, seen in neither.", "Only a few kinds of bond are examined in naming a mode's motion, so it may also stretch others.", "The lines are at their harmonic, transverse frequencies. Stability away from Γ wasn't calculated. Intensities are areas, averaged over directions and for a mole of the formula as it's written. A relative one has the largest as 100, and is null where symmetry forbids the line. Brackets give the direction of the field that is absorbed. Only the main shares of the kinetic energy are given.", "The remaining notes are on the crystal's structure and ground state.", "The gap in r²SCAN is typically 20 to 30% too narrow, by our tests."], "structure": {"origin_choice": 2, "cell": {"a": 5.54, "c": 29.59}, "sites": [["Y", "16d", 0, 0.25, 0.0375], ["Se", "8a", 0, 0.25, 0.375], ["O", "16e", 0.2403, 0, 0.25], ["O", "32g", 0.1598, 0.0877, 0.8387]], "relaxed_in": "r²SCAN", "starting_structure": "a guess, made by putting other elements into another crystal's structure, and relaxing or resizing it with learned potentials"}, "values": {"infrared_active_lines": 20, "strongest_line_cm-1": 362, "its_intensity_km_per_mol": 1370, "total_intensity_km_per_mol": 6008, "highest_polar_longitudinal_frequency_cm-1": 923, "lines": [{"frequency_cm-1": 59, "symmetry": "Eu (⊥ c)", "relative_intensity": 0, "raman_active": false, "kinetic_energy": "Y 84%, O 15%"}, {"frequency_cm-1": 70, "symmetry": "Eg", "relative_intensity": null, "raman_active": true, "kinetic_energy": "Se 50%, O 46%", "motion": "shifts SeO₄ groups"}, {"frequency_cm-1": 99, "symmetry": "Eu (⊥ c)", "relative_intensity": 13, "raman_active": false, "kinetic_energy": "O 37%, Y 33%, Se 30%", "motion": "shifts SeO₄ groups"}, {"frequency_cm-1": 139, "symmetry": "B2u", "relative_intensity": null, "raman_active": false, "kinetic_energy": "Y 53%, O 47%"}, {"frequency_cm-1": 142, "symmetry": "A1g", "relative_intensity": null, "raman_active": true, "kinetic_energy": "O 100%", "motion": "turns SeO₄ groups"}, {"frequency_cm-1": 142, "symmetry": "B2u", "relative_intensity": null, "raman_active": false, "kinetic_energy": "O 69%, Y 31%", "motion": "turns SeO₄ groups"}, {"frequency_cm-1": 148, "symmetry": "B1g", "relative_intensity": null, "raman_active": true, "kinetic_energy": "Se 49%, O 37%", "motion": "shifts SeO₄ groups"}, {"frequency_cm-1": 153, "symmetry": "Eg", "relative_intensity": null, "raman_active": true, "kinetic_energy": "Y 53%, Se 34%"}, {"frequency_cm-1": 156, "symmetry": "Eg", "relative_intensity": null, "raman_active": true, "kinetic_energy": "Y 85%"}, {"frequency_cm-1": 156, "symmetry": "Eu (⊥ c)", "relative_intensity": 0, "raman_active": false, "kinetic_energy": "Y 82%"}, {"frequency_cm-1": 161, "symmetry": "Eu (⊥ c)", "relative_intensity": 0, "raman_active": false, "kinetic_energy": "Se 46%, O 39%", "motion": "shifts SeO₄ groups"}, {"frequency_cm-1": 167, "symmetry": "Eg", "relative_intensity": null, "raman_active": true, "kinetic_energy": "Y 72%, O 23%"}, {"frequency_cm-1": 172, "symmetry": "A2g", "relative_intensity": null, "raman_active": false, "kinetic_energy": "Y 98%"}, {"frequency_cm-1": 173, "symmetry": "Eg", "relative_intensity": null, "raman_active": true, "kinetic_energy": "Y 54%, O 24%, Se 22%"}, {"frequency_cm-1": 173, "symmetry": "B1u", "relative_intensity": null, "raman_active": false, "kinetic_energy": "Y 98%"}, {"frequency_cm-1": 174, "symmetry": "B2g", "relative_intensity": null, "raman_active": true, "kinetic_energy": "Y 98%"}, {"frequency_cm-1": 175, "symmetry": "Eu (⊥ c)", "relative_intensity": 0, "raman_active": false, "kinetic_energy": "O 87%", "motion": "turns SeO₄ groups"}, {"frequency_cm-1": 176, "symmetry": "A1u", "relative_intensity": null, "raman_active": false, "kinetic_energy": "Y 99%"}, {"frequency_cm-1": 177, "symmetry": "Eg", "relative_intensity": null, "raman_active": true, "kinetic_energy": "O 70%, Y 26%", "motion": "turns SeO₄ groups"}, {"frequency_cm-1": 178, "symmetry": "A2u (∥ c)", "relative_intensity": 21, "raman_active": false, "kinetic_energy": "Y 42%, O 33%, Se 25%", "motion": "shifts SeO₄ groups"}, {"frequency_cm-1": 212, "symmetry": "B2g", "relative_intensity": null, "raman_active": true, "kinetic_energy": "Se 63%, O 36%", "motion": "shifts SeO₄ groups"}, {"frequency_cm-1": 227, "symmetry": "A1u", "relative_intensity": null, "raman_active": false, "kinetic_energy": "Se 69%, O 31%", "motion": "shifts SeO₄ groups"}, {"frequency_cm-1": 256, "symmetry": "A2g", "relative_intensity": null, "raman_active": false, "kinetic_energy": "O 99%", "motion": "turns SeO₄ groups"}, {"frequency_cm-1": 257, "symmetry": "B1u", "relative_intensity": null, "raman_active": false, "kinetic_energy": "O 99%", "motion": "turns SeO₄ groups"}, {"frequency_cm-1": 258, "symmetry": "A1g", "relative_intensity": null, "raman_active": true, "kinetic_energy": "Y 92%"}, {"frequency_cm-1": 261, "symmetry": "Eu (⊥ c)", "relative_intensity": 0, "raman_active": false, "kinetic_energy": "Y 91%"}, {"frequency_cm-1": 265, "symmetry": "Eg", "relative_intensity": null, "raman_active": true, "kinetic_energy": "Y 92%"}, {"frequency_cm-1": 271, "symmetry": "B1g", "relative_intensity": null, "raman_active": true, "kinetic_energy": "Y 72%, O 20%"}, {"frequency_cm-1": 277, "symmetry": "A2u (∥ c)", "relative_intensity": 0, "raman_active": false, "kinetic_energy": "O 100%", "motion": "bends SeO₄ groups"}, {"frequency_cm-1": 278, "symmetry": "B1g", "relative_intensity": null, "raman_active": true, "kinetic_energy": "O 98%", "motion": "bends SeO₄ groups"}, {"frequency_cm-1": 291, "symmetry": "Eu (⊥ c)", "relative_intensity": 6, "raman_active": false, "kinetic_energy": "O 89%", "motion": "turns SeO₄ groups"}, {"frequency_cm-1": 294, "symmetry": "Eg", "relative_intensity": null, "raman_active": true, "kinetic_energy": "O 87%", "motion": "turns SeO₄ groups"}, {"frequency_cm-1": 306, "symmetry": "A2u (∥ c)", "relative_intensity": 3, "raman_active": false, "kinetic_energy": "O 99%", "motion": "stretches Y–O"}, {"frequency_cm-1": 310, "symmetry": "B2u", "relative_intensity": null, "raman_active": false, "kinetic_energy": "O 99%", "motion": "stretches Y–O"}, {"frequency_cm-1": 317, "symmetry": "Eu (⊥ c)", "relative_intensity": 40, "raman_active": false, "kinetic_energy": "O 92%", "motion": "stretches Y–O"}, {"frequency_cm-1": 324, "symmetry": "A1g", "relative_intensity": null, "raman_active": true, "kinetic_energy": "O 93%", "motion": "stretches Y–O"}, {"frequency_cm-1": 328, "symmetry": "B1g", "relative_intensity": null, "raman_active": true, "kinetic_energy": "O 86%", "motion": "stretches Y–O"}, {"frequency_cm-1": 355, "symmetry": "A2g", "relative_intensity": null, "raman_active": false, "kinetic_energy": "O 100%"}, {"frequency_cm-1": 356, "symmetry": "Eg", "relative_intensity": null, "raman_active": true, "kinetic_energy": "O 98%", "motion": "stretches Y–O"}, {"frequency_cm-1": 362, "symmetry": "Eu (⊥ c)", "relative_intensity": 100, "raman_active": false, "kinetic_energy": "O 81%, Y 18%", "motion": "stretches Y–O"}, {"frequency_cm-1": 364, "symmetry": "B1u", "relative_intensity": null, "raman_active": false, "kinetic_energy": "O 100%", "motion": "bends SeO₄ groups"}, {"frequency_cm-1": 369, "symmetry": "B2g", "relative_intensity": null, "raman_active": true, "kinetic_energy": "O 94%", "motion": "stretches Y–O"}, {"frequency_cm-1": 374, "symmetry": "A2g", "relative_intensity": null, "raman_active": false, "kinetic_energy": "O 100%"}, {"frequency_cm-1": 395, "symmetry": "B2g", "relative_intensity": null, "raman_active": true, "kinetic_energy": "O 100%", "motion": "bends SeO₄ groups"}, {"frequency_cm-1": 395, "symmetry": "A1u", "relative_intensity": null, "raman_active": false, "kinetic_energy": "O 100%", "motion": "bends SeO₄ groups"}, {"frequency_cm-1": 401, "symmetry": "Eg", "relative_intensity": null, "raman_active": true, "kinetic_energy": "O 76%, Se 24%", "motion": "bends SeO₄ groups"}, {"frequency_cm-1": 402, "symmetry": "Eu (⊥ c)", "relative_intensity": 64, "raman_active": false, "kinetic_energy": "O 78%, Se 20%", "motion": "bends SeO₄ groups"}, {"frequency_cm-1": 403, "symmetry": "Eu (⊥ c)", "relative_intensity": 15, "raman_active": false, "kinetic_energy": "O 90%", "motion": "stretches Y–O"}, {"frequency_cm-1": 424, "symmetry": "A2u (∥ c)", "relative_intensity": 35, "raman_active": false, "kinetic_energy": "O 71%, Se 28%", "motion": "bends SeO₄ groups"}, {"frequency_cm-1": 449, "symmetry": "Eg", "relative_intensity": null, "raman_active": true, "kinetic_energy": "O 91%", "motion": "bends SeO₄ groups"}, {"frequency_cm-1": 450, "symmetry": "Eu (⊥ c)", "relative_intensity": 0, "raman_active": false, "kinetic_energy": "O 91%", "motion": "bends SeO₄ groups"}, {"frequency_cm-1": 460, "symmetry": "B1g", "relative_intensity": null, "raman_active": true, "kinetic_energy": "O 83%, Se 17%", "motion": "bends SeO₄ groups"}, {"frequency_cm-1": 486, "symmetry": "A1u", "relative_intensity": null, "raman_active": false, "kinetic_energy": "O 88%", "motion": "bends SeO₄ groups"}, {"frequency_cm-1": 487, "symmetry": "B2g", "relative_intensity": null, "raman_active": true, "kinetic_energy": "O 88%", "motion": "bends SeO₄ groups"}, {"frequency_cm-1": 492, "symmetry": "B2u", "relative_intensity": null, "raman_active": false, "kinetic_energy": "O 99%", "motion": "bends SeO₄ groups"}, {"frequency_cm-1": 493, "symmetry": "A1g", "relative_intensity": null, "raman_active": true, "kinetic_energy": "O 99%", "motion": "bends SeO₄ groups"}, {"frequency_cm-1": 517, "symmetry": "A2u (∥ c)", "relative_intensity": 32, "raman_active": false, "kinetic_energy": "O 93%", "motion": "stretches Y–O"}, {"frequency_cm-1": 517, "symmetry": "Eg", "relative_intensity": null, "raman_active": true, "kinetic_energy": "O 99%", "motion": "stretches Y–O"}, {"frequency_cm-1": 522, "symmetry": "Eg", "relative_intensity": null, "raman_active": true, "kinetic_energy": "O 99%", "motion": "stretches Y–O"}, {"frequency_cm-1": 588, "symmetry": "B2u", "relative_intensity": null, "raman_active": false, "kinetic_energy": "O 86%", "motion": "stretches Y–O"}, {"frequency_cm-1": 600, "symmetry": "B1u", "relative_intensity": null, "raman_active": false, "kinetic_energy": "O 99%", "motion": "stretches Y–O"}, {"frequency_cm-1": 600, "symmetry": "A1u", "relative_intensity": null, "raman_active": false, "kinetic_energy": "O 99%", "motion": "stretches Y–O"}, {"frequency_cm-1": 605, "symmetry": "B2g", "relative_intensity": null, "raman_active": true, "kinetic_energy": "O 99%", "motion": "stretches Y–O"}, {"frequency_cm-1": 605, "symmetry": "A2g", "relative_intensity": null, "raman_active": false, "kinetic_energy": "O 99%", "motion": "stretches Y–O"}, {"frequency_cm-1": 797, "symmetry": "Eu (⊥ c)", "relative_intensity": 71, "raman_active": false, "kinetic_energy": "O 83%, Se 17%", "motion": "stretches Se–O antisymmetrically"}, {"frequency_cm-1": 797, "symmetry": "Eg", "relative_intensity": null, "raman_active": true, "kinetic_energy": "O 83%, Se 17%", "motion": "stretches Se–O antisymmetrically"}, {"frequency_cm-1": 809, "symmetry": "A1g", "relative_intensity": null, "raman_active": true, "kinetic_energy": "O 100%", "motion": "stretches Se–O symmetrically"}, {"frequency_cm-1": 810, "symmetry": "B2u", "relative_intensity": null, "raman_active": false, "kinetic_energy": "O 100%", "motion": "stretches Se–O symmetrically"}, {"frequency_cm-1": 818, "symmetry": "Eu (⊥ c)", "relative_intensity": 0, "raman_active": false, "kinetic_energy": "O 76%, Se 23%", "motion": "stretches Se–O antisymmetrically"}, {"frequency_cm-1": 818, "symmetry": "Eg", "relative_intensity": null, "raman_active": true, "kinetic_energy": "O 76%, Se 23%", "motion": "stretches Se–O antisymmetrically"}, {"frequency_cm-1": 827, "symmetry": "B1u", "relative_intensity": null, "raman_active": false, "kinetic_energy": "O 100%", "motion": "stretches Se–O symmetrically"}, {"frequency_cm-1": 828, "symmetry": "A2g", "relative_intensity": null, "raman_active": false, "kinetic_energy": "O 100%", "motion": "stretches Se–O symmetrically"}, {"frequency_cm-1": 843, "symmetry": "A1u", "relative_intensity": null, "raman_active": false, "kinetic_energy": "O 81%, Se 19%", "motion": "stretches Se–O antisymmetrically"}, {"frequency_cm-1": 844, "symmetry": "B2g", "relative_intensity": null, "raman_active": true, "kinetic_energy": "O 81%, Se 19%", "motion": "stretches Se–O antisymmetrically"}, {"frequency_cm-1": 882, "symmetry": "A2u (∥ c)", "relative_intensity": 36, "raman_active": false, "kinetic_energy": "O 76%, Se 23%", "motion": "stretches Se–O antisymmetrically"}, {"frequency_cm-1": 923, "symmetry": "B1g", "relative_intensity": null, "raman_active": true, "kinetic_energy": "O 75%, Se 24%", "motion": "stretches Se–O antisymmetrically"}]}, "ground_state": {"method": "r²SCAN", "program": "dft", "energy_above_hull_meV_per_atom": 0, "magnetic_order": "none"}, "notes_on_the_results": {"notes": ["The Born charges, as means over directions and each element's atoms, are 3.87 for Y, 3.83 for Se and −1.93 for O. A line's dipole needn't follow from the mean Born charges, since their principal values run from −2.71 to −1.17 for O."]}, "run_times": {"this_property": ["r²SCAN DFPT Γ-point phonons, permittivity and Born charges with their ground state (36 atoms, 25 k-points, further k-points of its own for the field's response): 72 s on 16 vCPUs (AMD EPYC)."]}}